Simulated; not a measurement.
{"formula": "La5GaTe8", "space_group": "I-4", "property": "infrared spectrum", "method": {"name": "r²SCAN+rVV10, from the harmonic vibrations at Γ and the Born charges, with the response to a field in r²SCAN", "program": "dft", "known_error": "In our tests of r²SCAN on 200 measured infrared and Raman lines of 41 crystals, half of the frequencies were within 1.6% and nine in ten within 7%, soft ones worst, but no intensity was compared with a measurement."}, "notes": ["By symmetry, the optical modes are 9A, seen in Raman spectra alone; and 10B + 10E, seen in both Raman and infrared spectra.", "Only a few kinds of bond are examined in naming a mode's motion, so it may also stretch others.", "The lines are at their harmonic, transverse frequencies. Stability away from Γ wasn't calculated. Intensities are areas, averaged over directions and for a mole of the formula as it's written. A relative one has the largest as 100, and is null where symmetry forbids the line. Brackets give the direction of the field that is absorbed. Only the main shares of the kinetic energy are given.", "The values leave out spin–orbit coupling.", "The remaining notes are on the crystal's structure and ground state.", "Without spin–orbit coupling, a narrow gap in r²SCAN+rVV10 of a compound of Sb, Te, Hg or Tl can be too wide as well as too narrow."], "caution": "Some of these results are doubtful; see the notes after them.", "values": {"infrared_active_lines": 20, "strongest_line_cm-1": 106, "its_intensity_km_per_mol": 728, "total_intensity_km_per_mol": 3780, "highest_polar_longitudinal_frequency_cm-1": 163, "lines": [{"frequency_cm-1": 25, "symmetry": "B (∥ c)", "relative_intensity": 13, "raman_active": true, "kinetic_energy": "Ga 89%"}, {"frequency_cm-1": 50, "symmetry": "E (⊥ c)", "relative_intensity": 39, "raman_active": true, "kinetic_energy": "Ga 69%, Te 21%"}, {"frequency_cm-1": 62, "symmetry": "A", "relative_intensity": null, "raman_active": true, "kinetic_energy": "Te 65%, La 35%"}, {"frequency_cm-1": 62, "symmetry": "E (⊥ c)", "relative_intensity": 17, "raman_active": true, "kinetic_energy": "Te 79%"}, {"frequency_cm-1": 70, "symmetry": "B (∥ c)", "relative_intensity": 0, "raman_active": true, "kinetic_energy": "Te 59%, La 39%"}, {"frequency_cm-1": 70, "symmetry": "A", "relative_intensity": null, "raman_active": true, "kinetic_energy": "La 87%"}, {"frequency_cm-1": 71, "symmetry": "E (⊥ c)", "relative_intensity": 8, "raman_active": true, "kinetic_energy": "Te 60%, La 36%"}, {"frequency_cm-1": 74, "symmetry": "E (⊥ c)", "relative_intensity": 0, "raman_active": true, "kinetic_energy": "Te 67%, La 26%"}, {"frequency_cm-1": 76, "symmetry": "B (∥ c)", "relative_intensity": 3, "raman_active": true, "kinetic_energy": "La 70%, Te 29%"}, {"frequency_cm-1": 78, "symmetry": "A", "relative_intensity": null, "raman_active": true, "kinetic_energy": "Te 64%, La 36%"}, {"frequency_cm-1": 85, "symmetry": "A", "relative_intensity": null, "raman_active": true, "kinetic_energy": "Te 92%"}, {"frequency_cm-1": 88, "symmetry": "E (⊥ c)", "relative_intensity": 24, "raman_active": true, "kinetic_energy": "Te 56%, La 42%", "motion": "stretches La–Te"}, {"frequency_cm-1": 88, "symmetry": "B (∥ c)", "relative_intensity": 9, "raman_active": true, "kinetic_energy": "La 53%, Te 47%"}, {"frequency_cm-1": 93, "symmetry": "B (∥ c)", "relative_intensity": 22, "raman_active": true, "kinetic_energy": "Te 64%, La 33%"}, {"frequency_cm-1": 97, "symmetry": "A", "relative_intensity": null, "raman_active": true, "kinetic_energy": "Te 77%, La 23%"}, {"frequency_cm-1": 106, "symmetry": "E (⊥ c)", "relative_intensity": 100, "raman_active": true, "kinetic_energy": "Te 54%, La 45%", "motion": "stretches La–Te"}, {"frequency_cm-1": 110, "symmetry": "E (⊥ c)", "relative_intensity": 19, "raman_active": true, "kinetic_energy": "Te 70%, La 30%"}, {"frequency_cm-1": 111, "symmetry": "B (∥ c)", "relative_intensity": 4, "raman_active": true, "kinetic_energy": "Te 79%, La 21%"}, {"frequency_cm-1": 116, "symmetry": "B (∥ c)", "relative_intensity": 28, "raman_active": true, "kinetic_energy": "Te 70%, La 30%"}, {"frequency_cm-1": 119, "symmetry": "A", "relative_intensity": null, "raman_active": true, "kinetic_energy": "Te 74%, La 26%"}, {"frequency_cm-1": 119, "symmetry": "A", "relative_intensity": null, "raman_active": true, "kinetic_energy": "Te 85%"}, {"frequency_cm-1": 120, "symmetry": "B (∥ c)", "relative_intensity": 21, "raman_active": true, "kinetic_energy": "Te 73%, La 27%", "motion": "stretches La–Te"}, {"frequency_cm-1": 122, "symmetry": "E (⊥ c)", "relative_intensity": 93, "raman_active": true, "kinetic_energy": "La 56%, Te 42%", "motion": "stretches La–Te"}, {"frequency_cm-1": 128, "symmetry": "A", "relative_intensity": null, "raman_active": true, "kinetic_energy": "Te 92%"}, {"frequency_cm-1": 130, "symmetry": "B (∥ c)", "relative_intensity": 37, "raman_active": true, "kinetic_energy": "Te 70%, La 29%", "motion": "stretches La–Te"}, {"frequency_cm-1": 130, "symmetry": "E (⊥ c)", "relative_intensity": 5, "raman_active": true, "kinetic_energy": "Te 67%, La 32%", "motion": "stretches La–Te"}, {"frequency_cm-1": 132, "symmetry": "B (∥ c)", "relative_intensity": 32, "raman_active": true, "kinetic_energy": "La 53%, Te 46%", "motion": "stretches La–Te"}, {"frequency_cm-1": 133, "symmetry": "A", "relative_intensity": null, "raman_active": true, "kinetic_energy": "La 64%, Te 36%", "motion": "stretches La–Te"}, {"frequency_cm-1": 134, "symmetry": "E (⊥ c)", "relative_intensity": 46, "raman_active": true, "kinetic_energy": "La 72%, Te 28%", "motion": "stretches La–Te"}]}, "structure": {"cell": {"a": 9.654, "c": 9.678}, "sites": [["La", "2a", 0, 0, 0], ["La", "8g", 0.128, 0.2475, 0.6217], ["Ga", "2c", 0, 0.5, 0.25], ["Te", "8g", 0.0749, 0.1751, 0.2967], ["Te", "8g", 0.0757, 0.3232, 0.9432]], "relaxed_in": "r²SCAN+rVV10", "starting_structure": "a guess, made by putting other elements into another crystal's structure, and relaxing or resizing it with learned potentials"}, "ground_state": {"method": "r²SCAN+rVV10", "program": "dft", "energy_above_hull_meV_per_atom": 31, "magnetic_order": "none"}, "notes_on_the_results": {"notes": ["The second strongest line, at 122 cm⁻¹, is 93% as strong as the strongest, so a small error could make them change places.", "The Born charges, as means over directions and each element's atoms, are 4.18 for La, 2.71 for Ga and −2.95 for Te."]}, "run_times": {"this_property": ["r²SCAN+rVV10 finite-difference Γ-point phonons with their ground state (14 atoms, 4×4×4 k-mesh): 2.9 min on 16 vCPUs (AMD EPYC).", "r²SCAN DFPT permittivity and Born charges with their ground state (14 atoms, 4×4×4 k-mesh, further k-points of its own for the field's response): 56 s on 16 vCPUs (AMD EPYC).", "Together these used 61 vCPU-minutes."]}}